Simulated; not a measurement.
{"formula": "Ba2LaCu5S6", "space_group": "C2/m", "property": "elastic stiffness", "method": {"name": "r²SCAN, from the stresses under strains of about 1% with the atoms relaxed, at 0 K", "program": "dft", "known_error": "In our tests of r²SCAN on semiconductors and insulators without moments, the bulk modulus was typically 6% from the measured one (167 crystals), and the shear modulus 4%, mostly too high (57)."}, "notes": ["The constants are the independent ones, in Voigt's notation, with x along a and y in the plane of a and b.", "The first three moduli are a polycrystal's, as Hill's means of Reuss's and Voigt's bounds, and they give the sound speeds and the Debye temperature. The hydrostatic bulk modulus is a single crystal's, in the limit of zero pressure. The minimum conductivity is Cahill's estimate of what vibrations alone would carry in the same solid fully disordered, at high temperature, and isn't the crystal's.", "An elastically stable crystal can still have unstable vibrations.", "The remaining notes are on the crystal's structure and ground state.", "r²SCAN puts Cu's and Ag's filled d levels too high, so such a compound's gap is typically 0.6 to 1.1 eV too narrow, and can close."], "structure": {"cell": {"a": 13.824, "b": 4.088, "c": 10.349, "beta": 91.73}, "sites": [["Ba", "4i", 0.2619, 0, 0.7644], ["La", "2a", 0, 0, 0], ["Cu", "2d", 0, 0.5, 0.5], ["Cu", "4i", 0.1121, 0, 0.4749], ["Cu", "4i", 0.4667, 0, 0.252], ["S", "4i", 0.0612, 0, 0.2641], ["S", "4i", 0.3498, 0, 0.4286], ["S", "4i", 0.3637, 0, 0.0679]], "relaxed_in": "r²SCAN", "starting_structure": "a guess, made by putting other elements into another crystal's structure, and relaxing or resizing it with learned potentials"}, "values": {"bulk_modulus_GPa": 57.4, "shear_modulus_GPa": 30.6, "young_modulus_GPa": 77.9, "poisson_ratio": 0.27, "elastically_stable": true, "elastic_constants_GPa": {"C11": 76.9, "C12": 40.4, "C13": 35.7, "C22": 124, "C23": 32.1, "C33": 109, "C44": 28.3, "C55": 24.3, "C66": 41.0, "C15": 1.3, "C25": -7.1, "C35": 12.4, "C46": -0.7}, "density_g_per_cm3": 5.25, "hydrostatic_bulk_modulus_GPa": 56.2, "bulk_modulus_bounds_GPa": [56.2, 58.5], "shear_modulus_bounds_GPa": [29.0, 32.2], "universal_anisotropy_index": 0.6, "bulk_over_shear_modulus": 1.88, "young_moduli_along_x_y_z_GPa": [57.4, 97.0, 83.9], "linear_compressibilities_along_x_y_z_per_TPa": [8.51, 3.73, 5.53], "longitudinal_sound_speed_km_per_s": 4.32, "transverse_sound_speed_km_per_s": 2.41, "mean_sound_speed_km_per_s": 2.69, "debye_temperature_K": 291, "minimum_lattice_thermal_conductivity_W_per_m_K": 0.67}, "ground_state": {"method": "r²SCAN", "program": "dft", "energy_above_hull_meV_per_atom": 5, "magnetic_order": "none"}, "run_times": {"this_property": ["r²SCAN relaxation in a fixed cell for the elastic constants, 9 runs (14 atoms, 80 k-points): from 9 s (2 steps) to 26 s (4 steps) on 16 vCPUs (AMD EPYC), summing to 2.9 min."]}}